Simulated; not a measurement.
{"film": "amorphous Sn–Zn oxide (Sn:Zn = 1:1)", "defect": "one H in an oxygen vacancy", "series": "Single H atoms in oxygen vacancies in amorphous Sn–Zn oxide (Sn:Zn = 1:1), from site to site", "method": "Plane-wave PAW DFT in our DFT code, at the one k-point (¼, ¼, ¼) and at the film's own fixed lattice. r²SCAN found the structures, with the middle of a smooth cutoff at 330 eV in the searches and then at 540 eV. HSE06, DD-PBE0 and HISS are single points at those structures, at 510 eV. DD-PBE0 has 1/ε∞ = 0.263 of exact exchange, by the film's calculated ε∞, and HISS is a double range-separated hybrid. An even number of electrons was relaxed without spin, and then tested for a lower magnetic state in r²SCAN, but in the hybrids only at saddles with a narrow gap. \"HSE06, relaxed\" is no single point, but has each structure converged again in HSE06. At each charge DFT relaxed starting structures about the site, and for a full shell that stayed there a learned potential proposed more. The lowest form at the site was taken, which needn't be the lowest in the cell. Where hops were searched, it then settled, step by step, into any lower minimum that it reaches with its electrons kept, either over less than 0.2 eV or, if that minimum is no hop away, by a way no higher than its lowest hop. Values are for the settled form unless they say otherwise. Only forms with the H on metal were searched, and a hydroxyl beside trapped electrons may lie lower, as one did by 1.1 eV in r²SCAN in a cell of amorphous SnO₂. Further electrons count as the defect's if a metal within 4.2 Å of the H has a good share of them, so their trap may be a new bond beside it. Some starts at −1 moved metals, an O or the H by 1 to 3 Å to make room for one, and how fast such a form arises is unknown. The learned potential followed up only the first round of those starts, and only where that gave a new or lower form. A hop moves an O or H by over 1.5 Å to another site, or changes what an H is bonded to. It keeps any trapped electrons at every minimum and saddle on its way, and in r²SCAN has a barrier back of at least 0.15 eV. Its barrier is r²SCAN's highest saddle over the start, with no zero-point energy or correction for images. Where it has several, those within 0.1 eV of that one were tested too, and some lower ones, as where its prefactor is large. Its rate adds the waiting time over any of them that lengthens the wait by a quarter or more in some method. An untested one may still be the slowest. A rate is along that one way, and counts no time in any minimum but the start. A hop's end may fall further. A single hop may be undone, so these aren't the activation energies of diffusion. Climbing-image nudged elastic bands (NEBs) ran towards the likeliest neighbouring minima. A saddle was sought at each hump, and any that converged was relaxed down both sides, until saddles, or NEBs with no hump, joined the two ends, or a few rounds had run. The lowest hops found are given, with each sort of end in turn. Rates are from harmonic transition-state theory with quantum modes and no thermal expansion, times Skodje and Truhlar's tunnelling factor for a parabolic barrier. A prefactor is one saddle's rate divided by exp(−barrier/kT), so it includes the zero-point energy, which the barrier leaves out. Every method's rate has r²SCAN's prefactor, in which any other mode within 15 cm⁻¹ of zero counts as 15. The modes are the whole cell's, at the lower cutoff. Structures and charges are r²SCAN's. A metal counts as bonded to O and to H within 2.6 and 2.35 Å for Sn and 2.5 and 2.25 Å for Zn. A bond to O is broken or made if it passes that by 0.15 Å on both sides. Coordinates are in Å from the O, the vacant site, the H or the middle of two H.", "film's_making": "The film is modelled by 6 cubic and periodic cells of 155 atoms, with no surface and no hydrogen of their own. They're fully oxidised (Sn at +4, Zn at +2), so no cation dopes them, and they have no carriers. A learned potential cooled each from a melt, at 30 K/ps from 1,900 to 700 K, at no pressure. Its cations began mixed at random, and cells so small can't show whether they would separate. r²SCAN relaxed the cells to zero pressure, though a cube keeps a shear stress, mostly of 1 to 2 GPa, and aged them: it put a vacancy (neutral, and +2) or a proton at each O, or a hydride beside each metal atom, relaxed, undid that and relaxed again, and kept forms that were over 0.04 eV lower with no O–O or metal–metal bond. A wider search can still find lower ones. A sputtered or ALD film isn't made so, and its structure may differ.", "known_errors": "A random sample of defects was repeated, across some tens of amorphous oxides of In or Sn with various other cations. At the same structures, 55 r²SCAN barriers differed in VASP by 0.04 eV (root mean square; 5% of their mean). Against the RPA at the same structures, 227 barriers differed by 14% of their mean in r²SCAN, 8% in HSE06, 7% in DD-PBE0 and 18% in HISS (root mean squares). On average r²SCAN's were 7% lower, and HISS's 7% higher. The following tests are of the same methods in amorphous In–Ga–Zn oxides, and not in this film. At 34 sites r²SCAN's search was repeated with twice the effort and another seed. Of their 50 lowest barriers, 37 stayed within 0.05 eV. The rest moved by a median of 24%, and three several-fold, mostly as the defect began in another form. At the full cutoff and with opposite finite differences, 12 hops' r²SCAN prefactors moved by 0.08 of a decade (root mean square; 20%), but the harmonic approximation itself wasn't tested. Converged again in cells eight times as large, in r²SCAN at the lower cutoff, 61 barriers moved by 0.10 eV (root mean square; 12% of their mean), and most where the defect rearranges the film widely. Nine more had saddles whose filled level lay over r²SCAN's conduction edge or within 0.3 eV of it, and at least four of those ionised. Even with their electrons kept at the defect, the nine fell by 25% on average (17% in HSE06 at those structures), and two by over 75%.", "lab_check": "Nothing that this method gives for defects in this film has been checked against measurements. Against six measured amorphous oxides with Sn or Mg, HSE06's gaps were on average 31% too narrow, and HISS's and DD-PBE0's 12 and 15% off (root mean squares). What follows is of the same method in oxides of In, Ga and Zn alone. We found no measured barrier or rate that is known to be this defect's, so these values are unchecked. Models of films' anneals and transistors' drift that were built on like calculations have missed their tests against measurements.", "cell": {"atoms": "Sn31 Zn31 O93", "side_Å": 12.42, "film's_density_g/cm³": 6.2}, "site": "cell 4, site 140 (Sn2Zn), an O that was chosen at random, apart from its cell's others", "charges": [{"charge": "+1", "start": {"vacant_O_site_in_the_perfect_film": {"its_metals_(and_how_many_O_each_has)": "Sn at 1.94 Å (5 O), Sn at 2.08 Å (6 O), Zn at 2.18 Å (5 O)", "Bader_charge_e": -1.28, "electron's_potential_energy_over_the_mean_at_O_eV": 0.14}, "hydrogen_is": "H on metal", "hydrogen": [{"nearest_O_Å": 2.273, "its_metals": "Sn at 1.69 Å (4 O)", "Bader_charge_e": -0.32}]}, "search": "36 relaxations at neighbouring places, 26 NEBs and 37 saddles", "hops": [{"hop": "from H on metal to a hydroxyl", "saddles_on_the_way": 1, "H_moves_Å": [1.27], "film's_change": {"furthest_move": "Zn by 0.77 Å", "move_over_0.5_Å": "1 Zn", "bonds_broken": "1 Zn–O", "bonds_made": "2 Zn–O"}, "saddle": {"its_unstable_mode_moves_most": "H", "hydrogen": [{"nearest_O_Å": 1.381, "next_O_Å": 2.92, "between_those_O_Å": 4.0, "nearest_O's_metals": "Sn at 2.07 Å (5 O), Sn at 2.14 Å (6 O), Zn at 2.16 Å (5 O)", "its_metals": "Sn at 1.86 Å (4 O)", "Bader_charge_e": 0.09}], "atoms_within_3.5_Å_of_the_moving_H_xyz": "H 0.00 0.00 0.00; O 0.68 0.61 1.04; Sn -0.83 -0.64 -1.54; Sn -1.13 1.27 1.79; Zn 2.57 0.96 0.05; O 0.32 -2.52 -1.43; Sn 1.35 -0.81 2.49; O 1.85 -2.16 0.80; O 2.48 -0.12 -1.63; O -2.07 2.18 0.20; O 0.96 2.29 -1.88; O -2.10 0.81 -2.31; O 0.26 -0.25 -3.21; O -0.50 -0.25 3.19; O -1.62 -2.50 1.69; O -2.70 0.18 2.13", "imaginary_wavenumber_cm⁻¹": 831}, "end": {"hydrogen_is": "a hydroxyl", "hydrogen": [{"nearest_O_Å": 1.001, "next_O_Å": 2.72, "between_those_O_Å": 3.22, "nearest_O's_metals": "Sn at 2.13 Å (5 O), Zn at 2.25 Å (5 O), Sn at 2.26 Å (6 O)", "Bader_charge_e": 0.52}], "trapped_electrons": {"of_the_highest_filled_level": "Sn with 4 O has 25% (and gains 0.97 e)"}}, "end_over_the_start_eV": {"r²SCAN": 0.02, "HSE06": 0.09, "DD-PBE0": 0.12, "HISS": 0.38, "HSE06, relaxed": 0.12}, "barrier_eV": {"r²SCAN": 0.36, "HSE06": 0.49, "DD-PBE0": 0.52, "HISS": 0.76, "HSE06, relaxed": 0.51}, "barrier's_range_across_methods": {"eV": 0.4, "percent_of_their_mean": 76}, "zero-point_change_eV": -0.1, "rates": {"100 °C": {"prefactor_THz": 200.0, "log10_of_the_rate_per_second": {"r²SCAN": 9.4, "HSE06": 7.7, "DD-PBE0": 7.3, "HISS": 4.0, "HSE06, relaxed": 7.4}, "range_in_decades": 5.4, "H's_rate_over_D's": 2.4}, "250 °C": {"prefactor_THz": 85.0, "log10_of_the_rate_per_second": {"r²SCAN": 10.4, "HSE06": 9.2, "DD-PBE0": 9.0, "HISS": 6.6, "HSE06, relaxed": 9.0}, "range_in_decades": 3.9, "H's_rate_over_D's": 1.9}, "400 °C": {"prefactor_THz": 57.0, "log10_of_the_rate_per_second": {"r²SCAN": 11.0, "HSE06": 10.1, "DD-PBE0": 9.9, "HISS": 8.0, "HSE06, relaxed": 9.9}, "range_in_decades": 3.0, "H's_rate_over_D's": 1.6}}}, {"hop": "from H on metal to a hydroxyl", "saddles_on_the_way": 1, "H_moves_Å": [2.13], "film's_change": {"furthest_move": "Zn by 0.55 Å", "move_over_0.5_Å": "1 Zn", "bonds_made": "1 Zn–O"}, "saddle": {"its_unstable_mode_moves_most": "H", "hydrogen": [{"nearest_O_Å": 1.528, "its_metals": "Sn at 1.91 Å (4 O)", "Bader_charge_e": 0.07}], "atoms_within_3.5_Å_of_the_moving_H_xyz": "H 0.00 0.00 0.00; O -0.26 -1.00 1.13; Sn 0.39 0.55 -1.79; O -2.34 0.62 -0.70; Zn 1.54 -1.95 0.82; O -1.41 1.51 1.74; O 1.63 -1.27 -1.77; O 2.00 1.97 0.77; Zn -1.51 -2.40 0.70; Sn 0.19 2.59 1.42; O -0.81 -0.84 -2.78; Sn -0.87 -0.17 2.99; O 0.78 1.08 2.86; O -0.54 -3.15 -0.85; O 3.22 -0.82 0.38; O -0.73 2.11 -2.55; Sn 2.67 0.55 2.15", "imaginary_wavenumber_cm⁻¹": 1020}, "end": {"hydrogen_is": "a hydroxyl", "hydrogen": [{"nearest_O_Å": 0.978, "next_O_Å": 2.22, "between_those_O_Å": 3.09, "nearest_O's_metals": "Zn at 1.93 Å (4 O), Sn at 2.16 Å (6 O), Zn at 2.45 Å (5 O)", "Bader_charge_e": 0.59}], "trapped_electrons": {"of_the_highest_filled_level": "Sn with 4 O has 31% (and gains 1.02 e)"}}, "end_over_the_start_eV": {"r²SCAN": -0.6, "HSE06": -0.64, "DD-PBE0": -0.63, "HISS": -0.44, "HSE06, relaxed": -0.63}, "barrier_eV": {"r²SCAN": 0.59, "HSE06": 0.68, "DD-PBE0": 0.71, "HISS": 0.94, "HSE06, relaxed": 0.7}, "barrier's_range_across_methods": {"eV": 0.35, "percent_of_their_mean": 49}, "zero-point_change_eV": -0.1, "rates": {"100 °C": {"prefactor_THz": 300.0, "log10_of_the_rate_per_second": {"r²SCAN": 6.6, "HSE06": 5.2, "DD-PBE0": 4.9, "HISS": 1.8, "HSE06, relaxed": 5.1}, "range_in_decades": 4.7, "H's_rate_over_D's": 3.0}, "250 °C": {"prefactor_THz": 110.0, "log10_of_the_rate_per_second": {"r²SCAN": 8.4, "HSE06": 7.5, "DD-PBE0": 7.2, "HISS": 5.0, "HSE06, relaxed": 7.3}, "range_in_decades": 3.4, "H's_rate_over_D's": 2.1}, "400 °C": {"prefactor_THz": 70.0, "log10_of_the_rate_per_second": {"r²SCAN": 9.5, "HSE06": 8.7, "DD-PBE0": 8.5, "HISS": 6.8, "HSE06, relaxed": 8.6}, "range_in_decades": 2.6, "H's_rate_over_D's": 1.8}}}, {"hop": "from H on metal to a hydroxyl", "saddles_on_the_way": 1, "H_moves_Å": [2.22], "film's_change": {"furthest_move": "O by 0.63 Å", "move_over_0.5_Å": "1 O", "bonds_made": "1 Zn–O"}, "saddle": {"its_unstable_mode_moves_most": "H", "hydrogen": [{"nearest_O_Å": 1.508, "its_metals": "Sn at 1.82 Å (4 O)", "Bader_charge_e": 0.04}], "atoms_within_3.5_Å_of_the_moving_H_xyz": "H 0.00 0.00 0.00; O -1.50 0.03 -0.15; Sn 1.14 0.05 -1.41; O -0.70 0.91 2.27; O 0.38 -1.77 1.86; O -0.06 1.58 -2.15; Sn -1.58 1.96 -0.95; O -0.09 -1.38 -2.32; Zn -1.95 -1.01 -1.72; Sn 0.90 1.98 1.93; O -0.05 2.93 0.35; Sn -2.58 0.55 1.64; O 2.31 -1.75 -1.29; O 2.70 1.37 1.26; Zn -0.86 -3.04 1.26", "imaginary_wavenumber_cm⁻¹": 1048}, "end": {"hydrogen_is": "a hydroxyl", "hydrogen": [{"nearest_O_Å": 0.98, "next_O_Å": 2.1, "between_those_O_Å": 3.01, "nearest_O's_metals": "Zn at 2.10 Å (5 O), Sn at 2.20 Å (6 O), Sn at 2.23 Å (6 O)", "Bader_charge_e": 0.6}], "trapped_electrons": {"of_the_highest_filled_level": "Sn with 4 O has 31% (and gains 1.01 e)"}}, "end_over_the_start_eV": {"r²SCAN": -0.45, "HSE06": -0.52, "DD-PBE0": -0.5, "HISS": -0.36, "HSE06, relaxed": -0.49}, "barrier_eV": {"r²SCAN": 0.69, "HSE06": 0.76, "DD-PBE0": 0.78, "HISS": 0.96, "HSE06, relaxed": 0.77}, "barrier's_range_across_methods": {"eV": 0.27, "percent_of_their_mean": 34}, "zero-point_change_eV": -0.06, "rates": {"100 °C": {"prefactor_THz": 42.0, "log10_of_the_rate_per_second": {"r²SCAN": 4.3, "HSE06": 3.4, "DD-PBE0": 3.0, "HISS": 0.7, "HSE06, relaxed": 3.2}, "range_in_decades": 3.6, "H's_rate_over_D's": 2.7}, "250 °C": {"prefactor_THz": 20.0, "log10_of_the_rate_per_second": {"r²SCAN": 6.7, "HSE06": 6.0, "DD-PBE0": 5.7, "HISS": 4.1, "HSE06, relaxed": 5.9}, "range_in_decades": 2.6, "H's_rate_over_D's": 1.9}, "400 °C": {"prefactor_THz": 14.0, "log10_of_the_rate_per_second": {"r²SCAN": 8.0, "HSE06": 7.5, "DD-PBE0": 7.3, "HISS": 6.0, "HSE06, relaxed": 7.4}, "range_in_decades": 2.0, "H's_rate_over_D's": 1.7}}}]}], "note_on_the_runs": "A run of rough relaxations has up to four, with the time of all and the steps of the longest.", "run_times": ["rough r²SCAN relaxations of a search, in our DFT code, 9 runs (155 atoms): 339 to 1,436 s each on 4 vCPUs (AMD EPYC, Intel Xeon).", "rough r²SCAN bands, with their saddles and descents, in our DFT code, 26 runs (155 atoms): 261 to 5,647 s each on 4 vCPUs (AMD EPYC, Intel Xeon).", "r²SCAN saddle search and single point, in our DFT code, 3 runs (155 atoms): 200 to 260 s each on 8 vCPUs (AMD EPYC).", "single points in HSE06, DD-PBE0, HISS, with the search for lower states, in our DFT code, 6 runs (155 atoms): 601 to 787 s each on 16 vCPUs (AMD EPYC).", "HSE06 saddle search and single point, in our DFT code, 3 runs (155 atoms): 971 to 1,060 s each on 16 vCPUs (AMD EPYC, Intel Xeon).", "r²SCAN relaxation and single point, in our DFT code, 3 runs (155 atoms): 195 to 460 s each on 8 vCPUs (AMD EPYC, Intel Xeon).", "HSE06 relaxation and single point, in our DFT code, 3 runs (155 atoms): 820 to 1,058 s each on 16 vCPUs (Intel Xeon).", "the whole cell's rough r²SCAN force constants, by finite differences, in our DFT code, 3 runs (155 atoms): 2,592 to 5,114 s each on 16 vCPUs (AMD EPYC, Intel Xeon).", "the whole cell's rough r²SCAN force constants, by finite differences, in our DFT code (155 atoms): 144 s on one H100."]}